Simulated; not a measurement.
{"property": "nucleation of a metal on a surface: a small cluster, flat against heaped", "metal": "Pd", "atoms": 2, "substrate": "bare GaN(10-10)", "series": ["Pd clusters on bare GaN(10-10), by the number of atoms", "Clusters of 2 atoms on bare GaN(10-10), by the metal", "Clusters of 2 Pd atoms, by the substrate"], "slab": "The slab was cut from the bulk crystal, with 4 bilayers and a bare, relaxed back. The lowest 2 are held. Its cell has 96 atoms.", "method": "Plane-wave PAW DFT, with a dipole correction, a 2×2 k-mesh and 0.03 eV of Gaussian smearing, from which the energies are extrapolated to none. r²SCAN+rVV10 (cutoff 510 eV) chose the structures. PBEsol (510 eV) and rev-vdW-DF2 (510 eV) relaxed those again wherever they give a value, with no wider search. All are on r²SCAN+rVV10's lattice. HSE06+D3(BJ) (510 eV) gives single points on r²SCAN+rVV10's structures. In the DFT code each final energy had a search for lower electronic states with collinear spins, which doesn't try every magnetic order. There is no spin–orbit, zero-point or thermal term, and no vibrations were calculated. The free atom is in each method's lowest state, which needn't be the real atom's.", "search": "The learned potentials PET-MAD-S v1.6.0 and PET-OMat-S v1.0.0 (with D3) and a third one relaxed 350 random, grown and altered starts, and any that split or came within 4.3 Å of its periodic image was dropped. r²SCAN+rVV10 at 450 eV on a 1×1 k-mesh shifted off Γ began to relax 9 of their low structures, and went on with 3, of which 1 had the full settings. A potential also chose some of the relaxations' steps, but every structure here ends on DFT's own forces (at most 0.06 eV/Å, or 0.08 in the other relaxed methods).", "definitions": "A cluster is heaped if an atom sits on top of others, or stands over 1.2 Å above one and clearly further from the slab, so an upright one counts. Any other is called flat, and can be tilted, puckered or even three-dimensional. Either may be a saddle. One under which a bond of the slab has parted counts apart, as reacted. Reactions, alloying and defects weren't searched for. But for their difference, the energies are of the lower of flat and heaped, and a positive binding is a gain.", "known_errors": "This method missed our own marks against measurements. In r²SCAN+rVV10, dimers' binding on metals had a median error of 47% (0.09 eV; always guessing the measured median gives 34%), too strong in 6 of 14, with the right sign in 10 of 11 changes over 0.1 eV. Lone atoms' binding, nearly all on metals, had a median error of 26% (0.53 eV; always guessing the measured median gives 15%), too strong in 21 of 26, with the right sign in 48 of 62 changes over 0.1 eV. Whether the flat cluster of six is the lower gave the observed wetting in 50 of 59 pairs, and wrongly said 'wets' in 9 and 'does not wet' in 0, while guessing that metals alone are wetted gets 50. No nitride, silica or passivated face was among these. A search of twice the effort from another seed, on 25 random pairs of this sort, ended over 0.1 eV lower for 8 of 129 structures and as much higher for 1 (by at most 1.2 eV, or 11% of that one's binding against free atoms). It found 6 forms that the first hadn't, and missed 3. With a denser mesh (and a metal one layer thicker) or a wider sheet, the binding per atom of 12 clusters of four against free atoms moved by at most 0.09 eV (2%). Heaped less flat moved by at most 0.11 eV (10% of its mean size), but for one case whose new search missed the lowest heap, by 2.0 eV.", "doubts": ["Bulk Pd is magnetic in r²SCAN+rVV10, which the real metal isn't."], "energies_eV": {"binding per atom, against lone adatoms": {"r²SCAN+rVV10": 0.19, "PBEsol": 0.21, "rev-vdW-DF2": 0.17, "HSE06+D3(BJ)": 0.11}, "binding of the last atom, against a lone adatom": {"r²SCAN+rVV10": 0.37, "PBEsol": 0.42, "rev-vdW-DF2": 0.34, "HSE06+D3(BJ)": 0.23}, "energy per atom over the bulk metal": {"r²SCAN+rVV10": 1.3, "PBEsol": 1.35, "rev-vdW-DF2": 1.14}, "binding per atom, against free atoms": {"r²SCAN+rVV10": 3.14, "PBEsol": 3.09, "rev-vdW-DF2": 2.88, "HSE06+D3(BJ)": 2.63}}, "agreement_on_the_sign": {"binding per atom, against lone adatoms": "all 4 methods agree"}, "forms_not_found": {"heaped": "Of the heaped structures that r²SCAN+rVV10 followed, 1 became flat."}, "structures_in_r²SCAN+rVV10": {"surface_cell_ang": [[10.85, 0.0], [-4.94, 9.09]], "flat": {"shape": "a line", "raised_atoms": 0, "distances_between_neighbours_ang": [2.79], "each_atom's_nearest_in_the_slab_ang": ["N 2.11", "N 2.11"], "heights_over_the_clean_slab's_highest_atom_but_H_ang": [1.62, 1.62], "largest_move_of_a_slab_atom_but_H_ang": 0.27, "bader_charge_e": -0.03, "atoms'_Hirshfeld_moments_muB": [0.0, 0.0], "moment_of_the_cell_muB": 0.0, "highest_filled_and_lowest_empty_level_on_the_mesh_from_the_vacuum_eV": [-4.34, -3.81], "binding_within_the_cluster_lifted_off_and_frozen_eV": 1.22, "binding_of_that_frozen_cluster_to_the_slab_eV": 5.06, "distance_to_its_periodic_image_ang": 8.5, "atoms_from_its_middle_ang": ["Pd -1.23 -0.67 0.00", "Pd 1.23 0.67 0.00"], "nearest_slab_atoms_ang": ["N -0.76 -1.93 -1.62", "N 2.03 -0.42 -1.62", "Ga 0.49 2.38 -1.65", "Ga -2.26 0.88 -1.65", "Ga 0.33 -0.62 -2.53", "Ga 3.19 0.89 -2.46", "Ga -2.49 -2.19 -2.46", "N -0.58 1.06 -2.61", "N 2.24 2.56 -2.54", "N -3.37 -0.48 -2.54"]}}, "states_in_HSE06+D3(BJ)": {"flat": {"moment_of_the_cell_muB": 0.0, "highest_filled_and_lowest_empty_level_on_the_mesh_from_the_vacuum_eV": [-4.75, -3.36]}, "clean slab": {"band_edges_from_the_vacuum_on_a_2x2_mesh_through_Gamma_eV": [-6.27, -3.46]}}, "lone_adatom": {"binding_against_the_free_atom_eV": {"r²SCAN+rVV10": 2.95, "PBEsol": 2.88, "rev-vdW-DF2": 2.71, "HSE06+D3(BJ)": 2.52}, "in_r²SCAN+rVV10": {"each_atom's_nearest_in_the_slab_ang": ["N 2.07"], "heights_over_the_clean_slab's_highest_atom_but_H_ang": [1.62], "largest_move_of_a_slab_atom_but_H_ang": 0.29, "bader_charge_e": 0.01, "atoms'_Hirshfeld_moments_muB": [0.0], "moment_of_the_cell_muB": 0.0, "highest_filled_and_lowest_empty_level_on_the_mesh_from_the_vacuum_eV": [-5.09, -3.69]}}, "free_atom's_unpaired_electrons": {"r²SCAN+rVV10": 0.0, "PBEsol": 0.0, "rev-vdW-DF2": 0.0, "HSE06+D3(BJ)": 0.0}, "bulk_metal_cohesive_energy_eV": {"r²SCAN+rVV10": 4.44, "PBEsol": 4.44, "rev-vdW-DF2": 4.02}, "clean_slab_in_r²SCAN+rVV10": {"band_edges_from_the_vacuum_on_a_2x2_mesh_through_Gamma_eV": [-5.87, -3.91]}, "run_times": ["relaxations with a learned potential, and not DFT, 5 runs (97 to 98 atoms): 1 to 8 s each on one shared H100.", "search for a cluster's structures on the learned potential PET-MAD-S v1.6.0, 2 runs (97 to 98 atoms): 179 to 245 s each on 8 vCPUs (AMD EPYC, Intel Xeon).", "search for a cluster's structures on the learned potential PET-OMat-S v1.0.0, 2 runs (97 to 98 atoms): 132 to 259 s each on 8 vCPUs (AMD EPYC, Intel Xeon).", "r²SCAN+rVV10 points of a first look at a cluster, in the DFT code, 9 runs (97 to 98 atoms): 108 to 286 s each on 8 vCPUs (AMD EPYC, Intel Xeon).", "r²SCAN+rVV10 points of a first look at a cluster (first steps chosen on PET-MAD-S v1.6.0, corrected to them), in the DFT code, 3 runs (97 to 98 atoms): 267 to 366 s each on 8 vCPUs (AMD EPYC 9755, Intel Xeon).", "r²SCAN+rVV10 points of a first look at a cluster (first steps chosen on PET-OMat-S v1.0.0, corrected to them), in the DFT code, 5 runs (97 to 98 atoms): 161 to 312 s each on 8 vCPUs (AMD EPYC 9755, Intel Xeon).", "r²SCAN+rVV10 points that relax a cluster (first steps chosen on PET-OMat-S v1.0.0, corrected to them), in the DFT code, 2 runs (97 to 98 atoms): 64 to 112 s each on 8 vCPUs (AMD EPYC 9755).", "r²SCAN+rVV10 points that relax a cluster, in the DFT code (98 atoms): 42 s on 8 vCPUs (AMD EPYC 9755).", "r²SCAN+rVV10 points that relax a cluster, with the search for lower states (first steps chosen on PET-OMat-S v1.0.0, corrected to them), in the DFT code, 2 runs (97 to 98 atoms): 387 to 1,435 s each on 16 vCPUs (Intel Xeon).", "PBEsol points that relax a cluster, with the search for lower states (first steps chosen on PET-OMat-S v1.0.0, corrected to them), in the DFT code (98 atoms): 198 s on 16 vCPUs (Intel Xeon).", "rev-vdW-DF2 points that relax a cluster, with the search for lower states (first steps chosen on PET-OMat-S v1.0.0, corrected to them), in the DFT code (98 atoms): 182 s on 16 vCPUs (AMD EPYC).", "HSE06+D3(BJ) single point of a cluster on its slab, with the search for lower states, in the DFT code, 2 runs (97 to 98 atoms): 3,162 to 4,884 s each on 32 vCPUs (Intel Xeon).", "r²SCAN+rVV10 single points of a cluster lifted off its slab, with the search for lower states, in the DFT code (2 atoms): 88 s on 8 vCPUs (Intel Xeon).", "r²SCAN+rVV10 relaxation of a clean slab (96 atoms): 117 s on 16 vCPUs (AMD EPYC).", "test of whether clusters break a slab's bonds, on the learned potential PET-MAD-S v1.6.0 (100 atoms): 105 s on 4 vCPUs (AMD EPYC).", "test of whether clusters break a slab's bonds, on the learned potential PET-OMat-S v1.0.0 (100 atoms): 90 s on 4 vCPUs (AMD EPYC).", "drawing of a cluster's random starts, 14 runs (97 to 102 atoms): 2 to 5 s each on 4 vCPUs (AMD EPYC).", "r²SCAN+rVV10 points that relax a cluster, with the search for lower states, in the DFT code (97 atoms): 905 s on 16 vCPUs (Intel Xeon).", "PBEsol relaxation of a clean slab, 2 runs (96 atoms): 19 to 77 s each on 16 vCPUs (AMD EPYC).", "PBEsol points that relax a cluster, with the search for lower states, in the DFT code (97 atoms): 102 s on 16 vCPUs (AMD EPYC).", "rev-vdW-DF2 relaxation of a clean slab, 2 runs (96 atoms): 31 to 127 s each on 16 vCPUs (AMD EPYC).", "rev-vdW-DF2 points that relax a cluster, with the search for lower states, in the DFT code (97 atoms): 157 s on 16 vCPUs (Intel Xeon 6975P-C).", "r²SCAN+rVV10 single point of a clean slab, with the search for lower states, in the DFT code (96 atoms): 79 s on 16 vCPUs (AMD EPYC).", "r²SCAN+rVV10 states of a free atom in the DFT code (1 atoms): 108 s on 8 vCPUs (AMD EPYC).", "r²SCAN+rVV10 relaxation of a bulk metal in the DFT code (1 atoms): 13 s on 8 vCPUs (AMD EPYC).", "r²SCAN+rVV10 single point of a clean slab, for its band edges, in the DFT code (96 atoms): 9 s on one H200.", "PBEsol single point of a clean slab, with the search for lower states, in the DFT code (96 atoms): 59 s on 16 vCPUs (AMD EPYC).", "PBEsol states of a free atom in the DFT code (1 atoms): 21 s on 8 vCPUs (AMD EPYC).", "PBEsol relaxation of a bulk metal in the DFT code (1 atoms): 9 s on 8 vCPUs (AMD EPYC).", "rev-vdW-DF2 single point of a clean slab, with the search for lower states, in the DFT code (96 atoms): 70 s on 16 vCPUs (AMD EPYC).", "rev-vdW-DF2 states of a free atom in the DFT code (1 atoms): 38 s on 8 vCPUs (AMD EPYC).", "rev-vdW-DF2 relaxation of a bulk metal in the DFT code (1 atoms): 10 s on 8 vCPUs (AMD EPYC).", "HSE06+D3(BJ) single point of a clean slab, with the search for lower states, in the DFT code (96 atoms): 40 s on one H100.", "HSE06+D3(BJ) states of a free atom in the DFT code (1 atoms): 50 s on 8 vCPUs (Intel Xeon).", "HSE06+D3(BJ) single point of a clean slab, for its band edges, in the DFT code (96 atoms): 11 s on one H100."]}